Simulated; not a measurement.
{"formula": "LuInO3", "space_group": "Pnma", "property": "phonon spectrum", "method": {"name": "harmonic phonons by finite displacements in r²SCAN", "program": "Our DFT code for the forces and phonopy 4.13 for the interpolation, with our own scripts for the force constants and sums", "known_error": "In our tests of r²SCAN, 11 of 136 crystals with a measured structure had an imaginary mode, and in 7 crystals whose lowest mode was at 20i to 73i cm⁻¹, VASP's lay within 9 cm⁻¹ of it."}, "notes": ["The force constants are from frozen waves at 8 distinct wavevectors, on a superlattice that is at least 10 Å across.", "The LO–TO splitting is from Born charges and ε∞ found by perturbation theory in our DFT code with r²SCAN.", "The optical frequencies at Γ are without the shift of the longitudinal modes.", "The zone's boundary is listed only where a wave doubles the cell.", "The dispersion's lines are in the reciprocal axes of the conventional cell, and run from Γ up to the wave that doubles the primitive cell. A point with * is interpolated, which is least sure for the lowest branches, and can make a real mode imaginary. At ζ = 0 the longitudinal modes have their shift for that direction.", "A negative frequency is an imaginary one.", "Wavevectors q are in the reciprocal axes of the conventional cell.", "The remaining notes are on the crystal's structure and ground state.", "The gap in r²SCAN is typically 20 to 30% too narrow, by our tests."], "caution": "Some of these results are doubtful; see the notes after them.", "structure": {"cell": {"a": 5.719, "b": 8.158, "c": 5.402}, "sites": [["Lu", "4c", 0.0637, 0.25, 0.4744], ["In", "4a", 0, 0, 0], ["O", "4c", 0.4237, 0.25, 0.6518], ["O", "8d", 0.1907, 0.5799, 0.687]], "relaxed_in": "r²SCAN", "starting_structure": "a guess, made by putting other elements into a known structure and scaling its cell"}, "values": {"has_imaginary_modes": true, "most_imaginary_frequency_cm-1": -35, "most_imaginary_at": "q = (1/2, 0, 1/2)", "highest_frequency_cm-1": 668, "optical_frequencies_at_gamma_cm-1": [25, 35, 78, 81, 86, 96, 102, 108, 113, 121, 125, 135, 147, 151, 155, 158, 163, 172, 178, 185, 224, 228, 235, 242, 243, 255, 264, 265, 302, 305, 312, 350, 356, 366, 371, 380, 398, 434, 435, 443, 448, 450, 454, 465, 471, 482, 502, 545, 545, 546, 549, 554, 563, 588, 611, 630, 646], "highest_longitudinal_frequency_at_gamma_cm-1": 668, "frequencies_at_zone_boundary_cm-1": {"q = (1/2, 0, 1/2)": [-35, -35, 74, 74, 83, 83, 95, 95, 100, 100, 104, 104, 136, 136, 141, 141, 150, 150, 155, 155, 193, 193, 196, 196, 228, 228, 230, 230, 265, 265, 325, 325, 331, 331, 340, 340, 367, 367, 390, 390, 420, 420, 441, 441, 466, 466, 474, 474, 532, 532, 547, 547, 560, 560, 590, 590, 603, 603, 635, 635], "q = (0, 0, 1/2)": [-31, -31, 66, 66, 66, 66, 82, 82, 93, 93, 107, 107, 136, 136, 143, 143, 168, 168, 176, 176, 186, 186, 200, 200, 203, 203, 230, 230, 243, 243, 288, 288, 335, 335, 353, 353, 379, 379, 403, 403, 423, 423, 446, 446, 452, 452, 476, 476, 510, 510, 515, 515, 555, 555, 583, 583, 627, 627, 651, 651], "q = (1/2, 0, 0)": [33, 33, 69, 69, 74, 74, 88, 88, 94, 94, 110, 110, 130, 130, 137, 137, 169, 169, 173, 173, 197, 197, 200, 200, 212, 212, 232, 232, 251, 251, 316, 316, 325, 325, 343, 343, 372, 372, 386, 386, 456, 456, 458, 458, 461, 461, 467, 467, 530, 530, 537, 537, 554, 554, 565, 565, 612, 612, 657, 657], "q = (1/2, 1/2, 0)": [49, 49, 49, 49, 85, 85, 85, 85, 108, 108, 108, 108, 153, 153, 153, 153, 174, 174, 174, 174, 191, 191, 191, 191, 206, 206, 206, 206, 290, 290, 290, 290, 332, 332, 332, 332, 394, 394, 394, 394, 436, 436, 436, 436, 474, 474, 474, 474, 538, 538, 538, 538, 553, 553, 553, 553, 635, 635, 635, 635], "q = (0, 1/2, 0)": [53, 53, 56, 56, 62, 62, 99, 99, 100, 100, 115, 115, 129, 129, 137, 137, 152, 152, 161, 161, 179, 179, 208, 208, 229, 229, 245, 245, 258, 258, 296, 296, 302, 302, 354, 354, 393, 393, 403, 403, 437, 437, 437, 437, 466, 466, 472, 472, 526, 526, 550, 550, 552, 552, 559, 559, 598, 598, 640, 640], "q = (0, 1/2, 1/2)": [57, 57, 67, 67, 74, 74, 96, 96, 100, 100, 101, 101, 118, 118, 150, 150, 160, 160, 176, 176, 187, 187, 192, 192, 204, 204, 229, 229, 245, 245, 287, 287, 334, 334, 371, 371, 380, 380, 392, 392, 430, 430, 436, 436, 453, 453, 486, 486, 501, 501, 520, 520, 551, 551, 581, 581, 637, 637, 641, 641], "q = (1/2, 1/2, 1/2)": [77, 77, 77, 77, 80, 80, 80, 80, 110, 110, 110, 110, 132, 132, 132, 132, 156, 156, 156, 156, 185, 185, 185, 185, 230, 230, 230, 230, 301, 301, 301, 301, 330, 330, 330, 330, 385, 385, 385, 385, 426, 426, 426, 426, 474, 474, 474, 474, 538, 538, 538, 538, 569, 569, 569, 569, 624, 624, 624, 624]}, "dispersion_cm-1": {"(ζ, 0, 0)": {"ζ = 0": [0, 0, 0, 25, 35, 78, 81, 94, 96, 102, 108, 113, 121, 125, 135, 147, 153, 155, 158, 163, 172, 185, 186, 224, 228, 242, 243, 244, 255, 265, 288, 305, 312, 350, 356, 361, 366, 371, 380, 398, 434, 435, 443, 450, 454, 465, 471, 482, 498, 502, 545, 545, 549, 554, 554, 588, 611, 630, 646, 668], "ζ = 1/4*": [37, 39, 39, 60, 70, 75, 84, 89, 92, 100, 109, 115, 118, 127, 133, 138, 152, 154, 163, 164, 185, 191, 209, 209, 225, 230, 237, 238, 249, 260, 302, 310, 314, 342, 352, 358, 361, 377, 381, 391, 439, 449, 452, 455, 456, 468, 475, 480, 505, 506, 520, 542, 556, 559, 575, 584, 598, 626, 650, 665], "ζ = 1/2": [33, 33, 69, 69, 74, 74, 88, 88, 94, 94, 110, 110, 130, 130, 137, 137, 169, 169, 173, 173, 197, 197, 200, 200, 212, 212, 232, 232, 251, 251, 316, 316, 325, 325, 343, 343, 372, 372, 386, 386, 456, 456, 458, 458, 461, 461, 467, 467, 530, 530, 537, 537, 554, 554, 565, 565, 612, 612, 657, 657]}, "(0, ζ, 0)": {"ζ = 0": [0, 0, 0, 35, 78, 81, 86, 96, 102, 108, 112, 113, 121, 129, 135, 147, 151, 155, 158, 172, 178, 185, 219, 224, 228, 235, 242, 247, 255, 264, 265, 302, 305, 312, 350, 356, 366, 371, 398, 434, 435, 443, 448, 450, 454, 465, 471, 482, 502, 543, 545, 546, 549, 554, 560, 563, 588, 611, 630, 646], "ζ = 1/4*": [26, 30, 41, 58, 63, 82, 84, 93, 102, 103, 115, 117, 125, 132, 139, 144, 147, 149, 164, 166, 173, 191, 205, 221, 230, 231, 233, 253, 256, 262, 277, 302, 304, 308, 350, 361, 370, 380, 399, 434, 434, 439, 440, 444, 455, 463, 475, 479, 511, 538, 546, 549, 551, 552, 559, 561, 591, 606, 633, 645], "ζ = 1/2": [53, 53, 56, 56, 62, 62, 99, 99, 100, 100, 115, 115, 129, 129, 137, 137, 152, 152, 161, 161, 179, 179, 208, 208, 229, 229, 245, 245, 258, 258, 296, 296, 302, 302, 354, 354, 393, 393, 403, 403, 437, 437, 437, 437, 466, 466, 472, 472, 526, 526, 550, 550, 552, 552, 559, 559, 598, 598, 640, 640]}, "(0, 0, ζ)": {"ζ = 0": [0, 0, 0, 25, 35, 78, 81, 86, 96, 102, 111, 113, 121, 125, 135, 151, 155, 158, 162, 163, 173, 178, 185, 224, 235, 242, 243, 251, 255, 264, 302, 305, 312, 315, 350, 356, 371, 380, 382, 398, 434, 435, 443, 448, 454, 465, 471, 482, 502, 545, 545, 546, 548, 554, 561, 563, 588, 630, 646, 661], "ζ = 1/4*": [-22, 29, 40, 42, 76, 76, 84, 84, 93, 97, 103, 106, 111, 133, 138, 146, 154, 158, 165, 167, 183, 184, 209, 218, 222, 225, 225, 242, 245, 256, 290, 295, 324, 331, 353, 361, 362, 383, 393, 400, 423, 439, 445, 447, 465, 468, 470, 471, 480, 516, 537, 539, 555, 555, 571, 575, 611, 630, 646, 658], "ζ = 11/24*": [-32, -29, 64, 64, 69, 69, 79, 85, 91, 95, 104, 109, 133, 138, 143, 143, 166, 169, 169, 180, 185, 186, 201, 202, 203, 204, 229, 231, 238, 246, 288, 289, 334, 335, 353, 354, 377, 381, 402, 403, 422, 424, 446, 447, 451, 455, 474, 479, 503, 510, 517, 519, 555, 556, 582, 583, 625, 628, 649, 652], "ζ = 1/2": [-31, -31, 66, 66, 66, 66, 82, 82, 93, 93, 107, 107, 136, 136, 143, 143, 168, 168, 176, 176, 186, 186, 200, 200, 203, 203, 230, 230, 243, 243, 288, 288, 335, 335, 353, 353, 379, 379, 403, 403, 423, 423, 446, 446, 452, 452, 476, 476, 510, 510, 515, 515, 555, 555, 583, 583, 627, 627, 651, 651]}}, "density_of_states": {"bin_width_cm-1": 40, "percent_of_modes": [2, 7, 11, 9, 9, 8, 3, 5, 5, 7, 4, 8, 3, 7, 4, 4, 2], "percent_imaginary": 0.4}, "mean_frequency_cm-1": null, "zero_point_energy_meV_per_atom": null, "vibrational_entropy_J_per_K_mol_atoms": null, "isochoric_heat_capacity_J_per_K_mol_atoms": null}, "ground_state": {"method": "r²SCAN", "program": "our DFT code", "energy_above_hull_meV_per_atom": 77, "magnetic_order": "none"}, "notes_on_the_results": {"notes": ["There are imaginary modes at 2 of the 8 wavevectors that were calculated. The lowest calculated mode is 35i cm⁻¹ at q = (1/2, 0, 1/2). It has 66% of its kinetic energy on Lu, 23% on O and 11% on In, and moves the atoms mostly along b. O moves furthest. So the crystal would distort at 0 K, unless zero-point motion prevents it. Heat can make such a structure stable, which harmonic phonons can't show.", "The sums over the modes don't count as values, since they need every mode to be real. With every imaginary mode, which is 0.4% of all, taken as a real one of the same size, the sums over the zone give a mean frequency of 306 cm⁻¹, a zero-point energy of 56.9 meV per atom, and at 298 K an entropy of 23.9 and a heat capacity of 20.2 J/(K·mol of atoms).", "The remaining notes are on the crystal's structure and ground state.", "Another structure of this formula, one built by analogy in space group P6_3cm, lies 44 meV per atom below the crystal."]}, "run_times": {"this_property": ["Our DFT code, r²SCAN single point (20 atoms, 64 k-points): 14 s on 4 vCPUs (AMD EPYC).", "Our DFT code, r²SCAN single point, 80 runs: from 10 s (20 atoms, 64 k-points) to 28 s (40 atoms, 32 k-points) on 16 vCPUs (AMD EPYC), summing to 26 min.", "Our DFT code, r²SCAN DFPT permittivity and Born charges with their ground state (20 atoms, 36 k-points, further k-points of its own for the field's response): 27 s on 16 vCPUs (AMD EPYC).", "phonopy, phonon spectrum and thermal properties from given force constants (20 atoms): 8 s on 4 vCPUs (Intel Xeon).", "phonopy, phonon density of states from given force constants (20 atoms): 2 s on 4 vCPUs (Intel Xeon).", "phonopy, phonon dispersion from given force constants (20 atoms): 1 s on 4 vCPUs (Intel Xeon).", "Together these used 7.0 vCPU-hours."]}}